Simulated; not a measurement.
{"material": "I-4 BAsO₄(100) on P-4m2 InGaP₂(112) [zincblende (110)]", "family": "junctions of semiconductors and insulators", "design": {"substrate": "InGaP2", "film": "BAsO4", "fit": 1}, "method": "One abrupt interface between two stoichiometric slabs in vacuum, at 0 K, with the film strained to the substrate. Indices are on the axes of each space group's standard setting. Each crystal was relaxed beforehand in r²SCAN+rVV10 in VASP. The learned potential PET-MAD ranked its faces and endings, and with D3 chose the arrangement, and but for magnetic metals and some other magnets set the film's thinning and inner displacements and each slab's far face, which DFT holds as they are. r²SCAN+rVV10 in our DFT code (PAW, 480 eV, dipole correction) relaxed up to 6 Å on each side of the interface, and the same atoms of each slab alone, for up to three pairs of endings. The values are those of the pair with the highest work of separation less the cost of its two cuts, which is the potential's less what the bare slabs gain in DFT. Band edges are those of the unstrained bulk crystals in HSE06, plus any spin–orbit shift from r²SCAN in VASP, lined up by the atoms' potentials in each slab's middle, and followed to the interface along any field there.", "check_against_measurements": {"summary": "The valence offsets were compared with published measurements on 103 pairs, whatever face was measured, and the conduction offsets on 40, many of them derived from measured gaps. They were 0.91 and 0.93 eV off (root mean square). Half of the valence offsets were within 0.38 eV, but 19 missed by over 1 eV, and the worst by 3.9 eV. Sorted afterwards, those with a face that is said to be made neutral by a partly filled plane, or with a warning of a field, did no better than predicting no change, and those with a gap of over 6 eV were about 1.2 eV off. The work and the dipole are unchecked. About a fifth of the library was added after this comparison: most of its magnets, ordered alloys and semimetals, every crystal of over 24 atoms, and those with Pr, Nd or a noble gas.", "properties": {"valence offset": {"bar": "missed, with a mean error in a change of 0.92 eV, against a bar of 0.35 and 1.76 for predicting no change", "least_change_taken_as_resolved": "0.95 eV"}, "conduction offset": {"bar": "missed, with a mean error in a change of 0.70 eV, against a bar of 0.35 and 1.42 for predicting no change", "least_change_taken_as_resolved": "0.95 eV"}}}, "known_limit": "Our DFT code often warns that a k-mesh, which is shifted off Γ, lacks the crystal's symmetry. For 107 bulk crystals with that warning, the HSE06 gaps were within 0.1 eV of VASP's. Its effect on the slabs is untested.", "warnings": ["InGaP₂ is a small ordered cell, which stands for a crystal whose mixed atoms are usually disordered. Its gap and band edges may differ from a random one's by a few tenths of an eV.", "Nothing tests how far the two crystals would react in time, or whether this interface could be grown. Other faces, endings or oxygen contents can give very different values."], "caution": "Some of these results are doubtful; see the notes after them.", "substrate": {"formula": "InGaP2", "space_group": "P-4m2", "lattice_lengths_A": [3.985, 3.985, 5.709], "face": "(112)", "cells_in_the_ending": 1, "outer_planes_before_relaxing": "InGaP₂, InGaP₂ at 2.1 Å", "on_the_relaxed_bare_face": "each element's outermost atom lies at a depth of 0.0 Å for P, 0.7 Å for In and 0.8 Å for Ga", "hse06_gap_eV": 1.78, "r2scan_rvv10_gap_without_spin_orbit_coupling_eV": 1.39, "spin_orbit_coupling_included": true, "bare_ionisation_energy_eV": 5.57, "bare_electron_affinity_eV": 3.79}, "film": {"formula": "BAsO4", "space_group": "I-4", "lattice_lengths_A": [4.447, 4.447, 6.805], "face": "(100)", "cells_in_the_ending": 1, "outer_planes_before_relaxing": "O, O at 0.5 Å, BAs at 1.2 Å, O₂ at 2.1 Å (the cut goes through a plane of O₃, and leaves it partly filled, with O)", "on_the_relaxed_bare_face": "each element's outermost atom lies at a depth of 0.0 Å for O, 1.1 Å for As and 1.6 Å for B", "note": "The lattice lengths are the unstrained crystal's, and the bare levels the strained film's.", "hse06_gap_eV": 6.74, "r2scan_rvv10_gap_without_spin_orbit_coupling_eV": 5.36, "spin_orbit_coupling_included": true, "bare_ionisation_energy_eV": 11.21, "bare_electron_affinity_eV": 4.47}, "fit": "3 cells of BAsO₄(100) on 2 of InGaP₂(112), with [011] along [11-1], in 90.4 Å² and 250 atoms; the film is strained by +3.7% and −4.0% in the plane and +0.8% along its normal", "values": {"valence_offset_eV": -5.02, "conduction_offset_eV": -0.05, "work_of_separation_J_per_m2": 0.56, "shortest_distance_across_A": 1.57, "interface_dipole_eV": 0.63, "alignment": "between types I and II, as the two conduction edges are nearly level"}, "standard_errors": {}, "definitions": {"valence_offset_eV": "The film's valence edge less the substrate's.", "conduction_offset_eV": "The film's conduction edge less the substrate's.", "work_of_separation_J_per_m2": "The energy to part the interface into two relaxed slabs, with the film still strained.", "shortest_distance_across_A": "The shortest distance between an atom of the substrate and one of the film.", "interface_dipole_eV": "How far joining raises the film's levels against the substrate's, from where a common vacuum level puts them."}, "search": ["the learned potential PET-MAD, with D3's dispersion, relaxed 32 placings, and has a work of separation of 0.66 J/m² for this one", "InGaP₂ ends, before relaxing and in one cell of its face, in InGaP₂, InGaP₂ at 2.1 Å", "BAsO₄ ends, before relaxing and in one cell of its face, in O, O at 0.5 Å, BAs at 1.2 Å, O₂ at 2.1 Å (the cut goes through a plane of O₃, and leaves it partly filled, with O)", "InGaP₂'s indices are on its ordered cell's axes, and its (112) is the (110) face of its parent zincblende"], "other_endings": [], "bonding": "shortest distance across 1.57 Å (O–P, the film's atom first); contacts within 1.17 times their covalent radii and 0.7 Å of both atoms' shortest: O–P 1.1 per nm² at 1.57 Å, O–Ga 1.1 per nm² at 2.15 Å, O–In 1.1 per nm² at 2.38 Å", "structure": {"cell_A": [[0.0, 8.022, 0.0], [-11.27, 0.0, 0.0], [0.0, 0.0, 56.0]], "symbols": "P In Ga P P In Ga P P In Ga P P In Ga P P In Ga P P In Ga P P In Ga P P In Ga P P In Ga P P In Ga P P In Ga P P In Ga P P In Ga P P In Ga P P In Ga P P In Ga P P In Ga P P In Ga P P In Ga P P In Ga P P In Ga P P In Ga P O O B As O O O O B As O O O O B As O O O O B As O O O O B As O O O O B As O O O O B As O O O O B As O O O O B As O O O O B As O O O O B As O O O O B As O O O O B As O O O O B As O O O O B As O O O O B As O O O O B As O O O O B As O O O O B As O O O O B As O O O O B As O O O O B As O O O O B As O O O O B As O O O O B As O O O O B As O O O O B As O O", "substrate_atoms": 88, "positions_from_the_learned_potential_A": [[-1.46, 1.66, 6.51], [-6.01, 3.82, 7.17], [-6.04, 7.75, 7.24], [-1.68, 5.89, 6.67], [-4.23, 7.71, 8.73], [-2.82, 1.78, 8.69], [-2.83, 5.79, 8.76], [-4.22, 3.87, 8.91], [-1.42, 5.73, 10.71], [-5.65, 7.84, 10.84], [-5.65, 3.8, 10.83], [-1.45, 1.89, 10.86], [-4.23, 3.74, 12.73], [-2.82, 5.83, 12.81], [-2.82, 1.82, 12.81], [-4.23, 7.92, 12.9], [-1.41, 1.76, 14.73], [-5.64, 3.85, 14.82], [-5.64, 7.86, 14.82], [-1.41, 5.95, 14.9], [-4.23, 7.8, 16.74], [-2.82, 1.87, 16.82], [-2.82, 5.89, 16.82], [-4.23, 3.97, 16.91], [-1.41, 5.83, 18.74], [-5.64, 7.92, 18.83], [-5.64, 3.91, 18.83], [-1.41, 1.99, 18.91], [-4.23, 3.85, 20.75], [-2.82, 5.94, 20.83], [-2.82, 1.93, 20.83], [-4.23, 0.01, 20.92], [-1.45, 1.83, 22.79], [-5.61, 3.97, 22.89], [-5.66, 8.01, 22.82], [-1.36, 6.01, 22.85], [-4.2, 7.93, 24.7], [-2.77, 2.0, 25.0], [-2.83, 6.03, 24.68], [-4.2, 4.09, 24.99], [-1.56, 6.24, 26.7], [-5.96, 7.76, 26.48], [-5.92, 3.86, 26.69], [-1.47, 2.31, 27.17], [-7.09, 1.66, 6.51], [-0.38, 3.82, 7.17], [-0.4, 7.75, 7.24], [-7.32, 5.89, 6.67], [-9.87, 7.71, 8.73], [-8.45, 1.78, 8.69], [-8.46, 5.79, 8.76], [-9.86, 3.87, 8.91], [-7.05, 5.73, 10.71], [-0.02, 7.84, 10.84], [-0.02, 3.8, 10.83], [-7.09, 1.89, 10.86], [-9.86, 3.74, 12.73], [-8.45, 5.83, 12.81], [-8.45, 1.82, 12.81], [-9.86, 7.92, 12.9], [-7.04, 1.76, 14.73], [-0.0, 3.85, 14.82], [-0.0, 7.86, 14.82], [-7.04, 5.95, 14.9], [-9.86, 7.8, 16.74], [-8.45, 1.87, 16.82], [-8.45, 5.89, 16.82], [-9.86, 3.97, 16.91], [-7.04, 5.83, 18.74], [-0.0, 7.92, 18.83], [-0.0, 3.91, 18.83], [-7.04, 1.99, 18.91], [-9.86, 3.85, 20.75], [-8.45, 5.94, 20.83], [-8.45, 1.93, 20.83], [-9.86, 0.01, 20.92], [-7.08, 1.9, 22.74], [-11.27, 3.89, 22.82], [-11.27, 7.96, 22.87], [-7.05, 6.06, 22.93], [-9.9, 7.85, 24.8], [-8.45, 1.89, 24.89], [-8.44, 5.95, 24.91], [-9.85, 4.04, 24.91], [-7.31, 5.75, 26.96], [-11.26, 0.3, 26.95], [-0.36, 4.17, 26.44], [-7.1, 1.88, 26.96], [-8.33, 1.08, 49.49], [-11.08, 1.41, 48.85], [-8.35, 4.12, 47.93], [-9.4, 1.49, 48.39], [-9.28, 3.15, 47.77], [-8.42, 5.26, 47.14], [-9.61, 0.61, 46.92], [-7.3, 0.26, 46.64], [-8.6, 0.32, 45.94], [-9.54, 5.64, 45.9], [-8.97, 7.08, 45.25], [-8.43, 1.33, 44.89], [-5.85, 7.18, 44.65], [-11.05, 1.57, 44.35], [-8.57, 4.28, 43.64], [-9.52, 1.64, 43.63], [-8.97, 3.06, 42.91], [-8.44, 5.35, 42.65], [-9.6, 0.48, 42.4], [-7.29, 0.25, 42.12], [-8.57, 0.27, 41.4], [-9.52, 5.65, 41.39], [-8.97, 7.08, 40.67], [-8.44, 1.33, 40.41], [-5.85, 7.17, 40.16], [-11.04, 1.58, 39.88], [-8.57, 4.28, 39.16], [-9.52, 1.64, 39.15], [-8.97, 3.06, 38.43], [-8.44, 5.35, 38.17], [-9.6, 0.48, 37.92], [-7.29, 0.25, 37.64], [-8.57, 0.27, 36.92], [-9.52, 5.65, 36.91], [-8.97, 7.08, 36.19], [-8.44, 1.33, 35.92], [-5.85, 7.17, 35.68], [-11.04, 1.58, 35.4], [-8.56, 4.27, 34.7], [-9.52, 1.63, 34.67], [-8.94, 3.05, 33.95], [-8.37, 5.32, 33.66], [-9.67, 0.56, 33.34], [-7.37, 0.35, 33.04], [-8.66, 0.29, 32.32], [-9.49, 5.62, 32.45], [-9.0, 7.03, 31.68], [-8.57, 1.25, 31.2], [-5.8, 7.24, 31.22], [-11.13, 1.94, 30.56], [-8.48, 4.0, 30.32], [-9.6, 1.53, 29.88], [-8.87, 3.04, 29.41], [-9.73, 0.5, 28.6], [-4.57, 3.75, 49.49], [-7.33, 4.08, 48.85], [-4.59, 6.8, 47.93], [-5.65, 4.17, 48.39], [-5.53, 5.83, 47.77], [-4.67, 7.94, 47.14], [-5.85, 3.29, 46.92], [-3.54, 2.93, 46.64], [-4.84, 2.99, 45.94], [-5.79, 0.29, 45.9], [-5.22, 1.73, 45.25], [-4.67, 4.01, 44.89], [-2.1, 1.83, 44.65], [-7.29, 4.24, 44.35], [-4.81, 6.96, 43.64], [-5.76, 4.31, 43.63], [-5.21, 5.74, 42.91], [-4.68, 8.02, 42.65], [-5.85, 3.16, 42.4], [-3.53, 2.92, 42.12], [-4.81, 2.95, 41.4], [-5.76, 0.3, 41.39], [-5.21, 1.73, 40.67], [-4.68, 4.01, 40.41], [-2.09, 1.82, 40.16], [-7.29, 4.26, 39.88], [-4.81, 6.96, 39.16], [-5.76, 4.31, 39.15], [-5.21, 5.74, 38.43], [-4.68, 8.02, 38.17], [-5.85, 3.16, 37.92], [-3.53, 2.92, 37.64], [-4.81, 2.95, 36.92], [-5.76, 0.3, 36.91], [-5.21, 1.73, 36.19], [-4.68, 4.01, 35.92], [-2.09, 1.82, 35.68], [-7.29, 4.26, 35.4], [-4.81, 6.97, 34.7], [-5.76, 4.33, 34.68], [-5.19, 5.76, 33.95], [-4.7, 0.05, 33.7], [-5.88, 3.27, 33.36], [-3.57, 2.96, 33.07], [-4.86, 3.01, 32.36], [-5.79, 0.39, 32.47], [-5.26, 1.78, 31.66], [-4.7, 4.05, 31.31], [-2.11, 1.78, 31.18], [-7.22, 4.51, 30.41], [-4.68, 6.82, 30.53], [-5.56, 4.35, 29.89], [-4.99, 5.92, 29.52], [-5.21, 3.46, 28.55], [-0.81, 6.43, 49.49], [-3.57, 6.76, 48.85], [-0.83, 1.45, 47.93], [-1.89, 6.84, 48.39], [-1.77, 0.48, 47.77], [-0.91, 2.59, 47.14], [-2.1, 5.96, 46.92], [-11.05, 5.6, 46.64], [-1.08, 5.66, 45.94], [-2.03, 2.96, 45.9], [-1.46, 4.41, 45.25], [-0.92, 6.68, 44.89], [-9.61, 4.5, 44.65], [-3.53, 6.91, 44.35], [-1.06, 1.61, 43.64], [-2.01, 6.98, 43.63], [-1.46, 0.39, 42.91], [-0.92, 2.67, 42.65], [-2.09, 5.83, 42.4], [-11.04, 5.59, 42.12], [-1.06, 5.62, 41.4], [-2.01, 2.97, 41.39], [-1.46, 4.4, 40.67], [-0.92, 6.68, 40.41], [-9.6, 4.49, 40.16], [-3.53, 6.93, 39.88], [-1.06, 1.61, 39.16], [-2.01, 6.98, 39.15], [-1.46, 0.39, 38.43], [-0.92, 2.67, 38.17], [-2.09, 5.83, 37.92], [-11.04, 5.59, 37.64], [-1.06, 5.62, 36.92], [-2.01, 2.97, 36.91], [-1.46, 4.4, 36.19], [-0.92, 6.68, 35.92], [-9.6, 4.49, 35.68], [-3.53, 6.93, 35.4], [-1.06, 1.59, 34.69], [-2.0, 6.97, 34.68], [-1.44, 0.37, 33.95], [-0.92, 2.64, 33.65], [-2.06, 5.77, 33.49], [-11.0, 5.43, 33.14], [-1.04, 5.62, 32.46], [-2.01, 2.97, 32.42], [-1.47, 4.39, 31.68], [-0.94, 6.7, 31.55], [-9.46, 4.46, 31.16], [-3.44, 7.25, 30.79], [-1.07, 1.27, 30.42], [-1.87, 6.6, 30.05], [-1.26, 0.23, 29.58], [-2.75, 6.29, 27.68]], "relaxed_positions_A": [[-1.46, 1.66, 6.51], [-6.01, 3.82, 7.17], [-6.04, 7.75, 7.24], [-1.68, 5.89, 6.67], [-4.23, 7.71, 8.73], [-2.82, 1.78, 8.69], [-2.83, 5.79, 8.76], [-4.22, 3.87, 8.91], [-1.42, 5.73, 10.71], [-5.65, 7.84, 10.84], [-5.65, 3.8, 10.83], [-1.45, 1.89, 10.86], [-4.23, 3.74, 12.73], [-2.82, 5.83, 12.81], [-2.82, 1.82, 12.81], [-4.23, 7.92, 12.9], [-1.41, 1.76, 14.73], [-5.64, 3.85, 14.82], [-5.64, 7.86, 14.82], [-1.41, 5.95, 14.9], [-4.23, 7.8, 16.74], [-2.82, 1.87, 16.82], [-2.82, 5.89, 16.82], [-4.23, 3.97, 16.91], [-1.41, 5.83, 18.74], [-5.64, 7.92, 18.83], [-5.64, 3.91, 18.83], [-1.41, 1.99, 18.91], [-4.23, 3.85, 20.75], [-2.82, 5.94, 20.83], [-2.82, 1.93, 20.83], [-4.23, 0.01, 20.92], [-1.45, 1.84, 22.81], [-5.61, 3.98, 22.87], [-5.66, 8.01, 22.82], [-1.38, 6.03, 22.88], [-4.22, 7.95, 24.74], [-2.77, 2.02, 25.01], [-2.84, 6.06, 24.74], [-4.2, 4.1, 25.0], [-1.56, 6.31, 26.75], [-6.0, 7.77, 26.48], [-5.96, 3.84, 26.59], [-1.47, 2.35, 27.21], [-7.09, 1.66, 6.51], [-0.38, 3.82, 7.17], [-0.4, 7.75, 7.24], [-7.32, 5.89, 6.67], [-9.87, 7.71, 8.73], [-8.45, 1.78, 8.69], [-8.46, 5.79, 8.76], [-9.86, 3.87, 8.91], [-7.05, 5.73, 10.71], [-0.02, 7.84, 10.84], [-0.02, 3.8, 10.83], [-7.09, 1.89, 10.86], [-9.86, 3.74, 12.73], [-8.45, 5.83, 12.81], [-8.45, 1.82, 12.81], [-9.86, 7.92, 12.9], [-7.04, 1.76, 14.73], [0.0, 3.85, 14.82], [0.0, 7.86, 14.82], [-7.04, 5.95, 14.9], [-9.86, 7.8, 16.74], [-8.45, 1.87, 16.82], [-8.45, 5.89, 16.82], [-9.86, 3.97, 16.91], [-7.04, 5.83, 18.74], [0.0, 7.92, 18.83], [0.0, 3.91, 18.83], [-7.04, 1.99, 18.91], [-9.86, 3.85, 20.75], [-8.45, 5.94, 20.83], [-8.45, 1.93, 20.83], [-9.86, 0.01, 20.92], [-7.07, 1.91, 22.75], [-11.28, 3.91, 22.82], [-11.28, 7.97, 22.84], [-7.05, 6.07, 22.95], [-9.89, 7.87, 24.77], [-8.47, 1.93, 24.86], [-8.45, 5.96, 24.91], [-9.89, 4.08, 24.94], [-7.33, 5.73, 27.0], [-11.27, 0.35, 26.81], [-0.4, 4.23, 26.47], [-7.15, 1.89, 26.97], [-8.3, 1.07, 49.41], [-11.06, 1.4, 48.76], [-8.32, 4.11, 47.85], [-9.38, 1.48, 48.3], [-9.26, 3.14, 47.69], [-8.4, 5.25, 47.06], [-9.59, 0.6, 46.84], [-7.27, 0.24, 46.56], [-8.57, 0.3, 45.86], [-9.52, 5.62, 45.82], [-8.95, 7.07, 45.16], [-8.41, 1.32, 44.8], [-5.83, 7.17, 44.57], [-11.03, 1.55, 44.27], [-8.55, 4.27, 43.55], [-9.5, 1.62, 43.55], [-8.95, 3.05, 42.83], [-8.41, 5.33, 42.56], [-9.58, 0.47, 42.32], [-7.26, 0.23, 42.04], [-8.55, 0.26, 41.31], [-9.5, 5.63, 41.31], [-8.95, 7.06, 40.58], [-8.41, 1.32, 40.32], [-5.82, 7.15, 40.08], [-11.02, 1.57, 39.8], [-8.55, 4.27, 39.07], [-9.5, 1.62, 39.07], [-8.95, 3.05, 38.34], [-8.41, 5.33, 38.08], [-9.58, 0.47, 37.84], [-7.26, 0.23, 37.56], [-8.55, 0.26, 36.83], [-9.5, 5.63, 36.83], [-8.95, 7.06, 36.1], [-8.41, 1.32, 35.84], [-5.82, 7.15, 35.6], [-11.02, 1.57, 35.32], [-8.54, 4.26, 34.6], [-9.5, 1.61, 34.57], [-8.92, 3.03, 33.87], [-8.36, 5.3, 33.58], [-9.61, 0.52, 33.28], [-7.31, 0.29, 32.95], [-8.61, 0.27, 32.23], [-9.48, 5.6, 32.36], [-8.97, 7.01, 31.6], [-8.53, 1.26, 31.15], [-5.74, 7.19, 31.11], [-11.08, 1.89, 30.51], [-8.46, 3.97, 30.26], [-9.54, 1.5, 29.79], [-8.85, 3.02, 29.34], [-9.67, 0.43, 28.57], [-4.55, 3.74, 49.41], [-7.3, 4.07, 48.76], [-4.57, 6.78, 47.85], [-5.63, 4.16, 48.3], [-5.5, 5.81, 47.69], [-4.65, 7.92, 47.06], [-5.83, 3.27, 46.84], [-3.52, 2.92, 46.56], [-4.82, 2.98, 45.86], [-5.76, 0.28, 45.82], [-5.19, 1.72, 45.16], [-4.65, 3.99, 44.8], [-2.08, 1.82, 44.57], [-7.27, 4.23, 44.27], [-4.79, 6.94, 43.55], [-5.74, 4.3, 43.55], [-5.19, 5.73, 42.83], [-4.66, 8.01, 42.56], [-5.82, 3.14, 42.32], [-3.51, 2.91, 42.04], [-4.79, 2.93, 41.31], [-5.74, 0.29, 41.31], [-5.19, 1.71, 40.58], [-4.66, 4.0, 40.32], [-2.07, 1.81, 40.08], [-7.26, 4.24, 39.8], [-4.79, 6.94, 39.07], [-5.74, 4.3, 39.07], [-5.19, 5.73, 38.34], [-4.66, 8.01, 38.08], [-5.82, 3.14, 37.84], [-3.51, 2.91, 37.56], [-4.79, 2.93, 36.83], [-5.74, 0.29, 36.83], [-5.19, 1.71, 36.1], [-4.66, 4.0, 35.84], [-2.07, 1.81, 35.6], [-7.26, 4.24, 35.32], [-4.78, 6.95, 34.6], [-5.74, 4.31, 34.58], [-5.17, 5.73, 33.87], [-4.67, 0.02, 33.6], [-5.84, 3.2, 33.31], [-3.53, 2.91, 32.98], [-4.82, 2.98, 32.27], [-5.74, 0.33, 32.34], [-5.22, 1.74, 31.58], [-4.7, 4.03, 31.27], [-2.07, 1.71, 31.1], [-7.2, 4.47, 30.41], [-4.63, 6.74, 30.38], [-5.56, 4.27, 29.81], [-4.99, 5.83, 29.41], [-5.23, 3.32, 28.54], [-0.79, 6.41, 49.41], [-3.55, 6.75, 48.76], [-0.81, 1.44, 47.85], [-1.87, 6.83, 48.3], [-1.75, 0.46, 47.69], [-0.89, 2.57, 47.06], [-2.07, 5.95, 46.84], [-11.03, 5.59, 46.56], [-1.06, 5.65, 45.86], [-2.01, 2.95, 45.82], [-1.44, 4.39, 45.16], [-0.9, 6.67, 44.8], [-9.59, 4.49, 44.57], [-3.51, 6.9, 44.27], [-1.03, 1.6, 43.55], [-1.98, 6.97, 43.55], [-1.43, 0.38, 42.83], [-0.9, 2.66, 42.56], [-2.07, 5.82, 42.32], [-11.02, 5.58, 42.04], [-1.03, 5.61, 41.31], [-1.98, 2.96, 41.31], [-1.43, 4.39, 40.58], [-0.9, 6.67, 40.32], [-9.58, 4.48, 40.08], [-3.51, 6.92, 39.8], [-1.03, 1.6, 39.07], [-1.98, 6.97, 39.07], [-1.43, 0.38, 38.34], [-0.9, 2.66, 38.08], [-2.07, 5.82, 37.84], [-11.02, 5.58, 37.56], [-1.03, 5.61, 36.83], [-1.98, 2.96, 36.83], [-1.43, 4.39, 36.1], [-0.9, 6.67, 35.84], [-9.58, 4.48, 35.6], [-3.51, 6.92, 35.32], [-1.04, 1.57, 34.59], [-1.98, 6.94, 34.58], [-1.42, 0.35, 33.88], [-0.91, 2.6, 33.56], [-2.04, 5.74, 33.42], [-10.98, 5.42, 33.08], [-1.02, 5.6, 32.35], [-1.98, 2.93, 32.3], [-1.43, 4.35, 31.6], [-0.93, 6.67, 31.48], [-9.47, 4.45, 31.08], [-3.39, 7.17, 30.6], [-1.01, 1.21, 30.34], [-1.8, 6.53, 29.86], [-1.2, 0.18, 29.5], [-2.72, 6.47, 27.8]], "largest_force_eV_per_A": 0.133}, "notes_on_the_results": {"warnings": ["The slab of BAsO₄ carries a field, by which its levels are put 0.19 eV lower at the interface than in its middle. The values are less sure for that.", "BAsO₄'s bare levels, and so the dipole, are those of its partly filled plane, and may be far from a real surface's. So may the line-up, where the crystals hardly bond.", "The joined cell has rearranged, moving an atom of O in BAsO₄ by 1.4 Å, and another search could end elsewhere.", "The crystals have begun to react or mix, and the values include that. These atoms have lost at least half of their shortest bonds to their own crystal, and are bonded to the other: 1 O of BAsO₄ (from As to P)."]}, "run_times": ["structure search with the learned potential PET-MAD and D3 (250 atoms): 1,108 s on 16 vCPUs (AMD EPYC).", "r²SCAN+rVV10 potentials and edges of a bulk crystal in our DFT code, 2 runs (4 to 6 atoms): 5 s each on 16 vCPUs (AMD EPYC).", "HSE06 band edges of a bulk crystal in our DFT code, 2 runs (4 to 6 atoms): 8 to 12 s each on 16 vCPUs (AMD EPYC, Intel Xeon).", "r²SCAN+rVV10 relaxation of a slab in our DFT code, 3 runs (88 to 250 atoms): 82 to 1,106 s each on 16 vCPUs (AMD EPYC).", "r²SCAN+rVV10 single point of a slab in our DFT code, 3 runs (88 to 250 atoms): 39 to 318 s each on 16 vCPUs (AMD EPYC, Intel Xeon)."]}